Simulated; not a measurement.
{"material": "Fm-3m Al(100) on Pm-3m Na₃OCl(100)", "family": "metals on semiconductors and insulators", "design": {"substrate": "Na3OCl", "film": "Al", "fit": 1}, "method": "One abrupt interface between two stoichiometric slabs in vacuum, at 0 K, with the film strained to the substrate. Indices are on the axes of each space group's standard setting. Each crystal was relaxed beforehand in r²SCAN+rVV10 in VASP. The learned potential PET-MAD ranked its faces and endings, and with D3 chose the arrangement, and but for magnetic metals and some other magnets set the film's thinning and inner displacements and each slab's far face, which DFT holds as they are. r²SCAN+rVV10 in our DFT code (PAW, 480 eV, dipole correction) relaxed up to 6 Å on each side of the interface, and the same atoms of each slab alone, for up to three pairs of endings. The values are those of the pair with the highest work of separation less the cost of its two cuts, which is the potential's less what the bare slabs gain in DFT. Band edges are those of the unstrained bulk crystals in HSE06, plus any spin–orbit shift from r²SCAN in VASP, lined up by the atoms' potentials in each slab's middle, and followed to the interface along any field there.", "check_against_measurements": {"summary": "The barriers were compared with published measurements on 249 pairs, whatever face was measured and with a pair's two barriers related by its measured gap, and were 0.45 eV off for electrons and 0.53 for holes (root mean square), with the largest misses on wide gaps. Their differences between two substrates under one metal beat predicting none, though for electrons only narrowly without the gaps of over 5 eV, but those between two metals on one substrate didn't: they were 0.44 eV off against 0.38, though 70% of those measured at 0.2 eV or more had the right sign. The works were compared with those of 62 pairs, mostly from liquid drops on ceramics or glass and then raised by 28% (the median by which the solid metals' calculated surface energies exceed their liquids' measured surface tensions), and were 0.76 J/m² too high on average, most of all on nitrides, SiC and diamond, and their differences were worse than predicting none (1.04 against 0.54 J/m²). The dipole is unchecked. Where two metals' barriers were calculated to differ by 0.65 eV or more, the measured difference was typically a third of that, so a ranking of metals is the calculation's, and may not hold in real contacts. The 25 electron barriers that were calculated at 0.6 eV or less, with 1.5 eV or more for holes, were 0.5 eV too low on average. About a fifth of the library was added after this comparison: most of its magnets, ordered alloys and semimetals, every crystal of over 24 atoms, and those with Pr, Nd or a noble gas. Eleven electron barriers with those metals, seven of them Cr's, were then 0.77 eV off, or 0.43 without Cr on BN, which was 2.2 eV too low. Three more were stopped unfinished.", "properties": {"electron barrier": {"bar": "missed, with an error in a change of substrate of 0.63 eV, against a bar of 0.40 and 1.31 for predicting no change", "least_change_taken_as_resolved": "0.65 eV"}, "hole barrier": {"bar": "missed, with an error in a change of substrate of 0.80 eV, against a bar of 0.40 and 1.71 for predicting no change", "least_change_taken_as_resolved": "0.8 eV"}}, "failed": {"a barrier's change between two metals on one substrate": "an error of 0.44 eV, against a bar of 0.40 and 0.38 for predicting no change", "work of separation": "an error in a change of 1.04 J/m², against a bar of 0.45 and 0.54 for predicting no change"}}, "warnings": ["Nothing tests how far the two crystals would react in time, or whether this interface could be grown. Other faces, endings or oxygen contents can give very different values."], "caution": "Some of these results are doubtful; see the notes after them.", "substrate": {"formula": "Na3OCl", "space_group": "Pm-3m", "lattice_lengths_A": [4.433, 4.433, 4.433], "face": "(100)", "cells_in_the_ending": 1, "outer_planes_before_relaxing": "Na₂O, NaCl at 2.2 Å", "on_the_relaxed_bare_face": "each element's outermost atom lies at a depth of 0.0 Å for Na, 0.1 Å for O and 2.3 Å for Cl", "hse06_gap_eV": 3.66, "r2scan_rvv10_gap_without_spin_orbit_coupling_eV": 2.75, "spin_orbit_coupling_included": false, "bare_ionisation_energy_eV": 5.19, "bare_electron_affinity_eV": 1.53}, "film": {"formula": "Al", "space_group": "Fm-3m", "lattice_lengths_A": [3.978, 3.978, 3.978], "face": "(100)", "cells_in_the_ending": 1, "outer_planes_before_relaxing": "Al, Al at 2.0 Å", "note": "The lattice lengths are the unstrained crystal's, and the bare levels the strained film's.", "bare_work_function_eV": 4.33}, "fit": "5 cells of Al(100) on 2 of Na₃OCl(100), with [031] along [011], in 39.3 Å² and 80 atoms; the film is strained by −0.3% and −0.3% in the plane and +0.5% along its normal", "values": {"electron_barrier_eV": -0.07, "hole_barrier_eV": 3.73, "work_of_separation_J_per_m2": 1.29, "shortest_distance_across_A": 1.81, "interface_dipole_eV": 2.87}, "standard_errors": {"electron_barrier_eV": 0.2, "hole_barrier_eV": 0.2, "interface_dipole_eV": 0.2}, "definitions": {"electron_barrier_eV": "The substrate's conduction edge less the Fermi level.", "hole_barrier_eV": "The Fermi level less the substrate's valence edge.", "work_of_separation_J_per_m2": "The energy to part the interface into two relaxed slabs, with the film still strained.", "shortest_distance_across_A": "The shortest distance between an atom of the substrate and one of the film.", "interface_dipole_eV": "How far joining raises the film's levels against the substrate's, from where a common vacuum level puts them.", "standard_errors": "Rough allowances for tied endings, a field in a slab, charge in r²SCAN's bands or a semimetal's gap on the k-mesh. They aren't statistical, and leave out the method's own error."}, "search": ["the learned potential PET-MAD, with D3's dispersion, relaxed 32 placings of 2 pairs of endings, and has a work of separation of 1.58 J/m² for this one", "Na₃OCl ends, before relaxing and in one cell of its face, in Na₂O, NaCl at 2.2 Å"], "other_endings": ["in the same DFT with Na₃OCl ending in NaCl, Na₂O at 2.2 Å, which ranks 1.01 J/m² behind: electron barrier 2.59 eV, hole barrier 1.07 eV, dipole +0.77 eV and work of separation 0.27 J/m², with a bare ionisation energy of 4.63 eV for Na₃OCl and Al–Cl nearest across (its joined cell's furthest atom, of Cl, moved 0.25 Å)"], "bonding": "shortest distance across 1.81 Å (Al–O, the film's atom first); contacts within 1.17 times their covalent radii and 0.7 Å of both atoms' shortest: Al–O 5.1 per nm² at 1.81–1.84 Å, Al–Na 12.7 per nm² at 2.97–3.32 Å", "structure": {"cell_A": [[4.433, 4.433, 0.0], [-4.433, 4.433, 0.0], [0.0, 0.0, 46.08]], "symbols": "Na Cl Na Na O Na Cl Na Na O Na Cl Na Na O Na Cl Na Na O Na Cl Na Na O Na Cl Na Na O Na Cl Na Na O Na Cl Na Na O Na Cl Na Na O Na Cl Na Na O Al Al Al Al Al Al Al Al Al Al Al Al Al Al Al Al Al Al Al Al Al Al Al Al Al Al Al Al Al Al", "substrate_atoms": 50, "positions_from_the_learned_potential_A": [[2.22, 2.22, 6.68], [4.42, 4.43, 6.78], [-0.0, 2.22, 8.87], [-2.23, 4.43, 8.87], [2.22, 2.22, 8.85], [-2.22, 6.64, 11.07], [-0.0, 0.01, 11.08], [0.0, 2.22, 13.29], [-2.22, 4.43, 13.29], [-2.22, 6.65, 13.29], [-2.22, 6.65, 15.5], [0.0, 0.0, 15.5], [0.0, 2.22, 17.72], [-2.22, 4.43, 17.72], [-2.22, 6.65, 17.72], [-2.22, 6.65, 19.93], [0.0, 0.0, 19.93], [0.0, 2.22, 22.15], [-2.22, 4.43, 22.15], [-2.22, 6.65, 22.15], [-2.13, 6.73, 24.34], [4.36, 4.4, 24.32], [0.01, 2.87, 26.6], [-2.64, 4.44, 26.35], [2.2, 2.24, 26.57], [-2.22, 2.22, 6.68], [-0.01, 4.43, 6.78], [-0.0, 6.65, 8.87], [2.2, 4.43, 8.87], [-2.22, 2.22, 8.85], [2.21, 6.64, 11.07], [-0.0, 4.44, 11.08], [-0.0, 6.65, 13.29], [2.22, 4.43, 13.29], [2.22, 6.65, 13.29], [2.22, 6.65, 15.5], [0.0, 4.43, 15.5], [-0.0, 6.65, 17.72], [2.22, 4.43, 17.72], [2.22, 6.65, 17.72], [2.22, 6.65, 19.93], [0.0, 4.43, 19.93], [-0.0, 6.65, 22.15], [2.22, 4.43, 22.15], [2.22, 6.65, 22.15], [2.18, 6.53, 24.37], [-0.0, 4.56, 24.4], [0.03, 6.27, 26.75], [2.81, 4.47, 26.66], [-2.17, 2.25, 26.68], [-2.5, 4.01, 39.4], [1.05, 1.36, 37.37], [-2.49, 4.02, 35.35], [1.12, 1.35, 33.32], [-2.51, 3.97, 31.32], [-2.39, 6.45, 28.36], [0.16, 3.13, 39.4], [-0.72, 4.9, 37.37], [0.17, 3.13, 35.35], [-0.71, 4.89, 33.32], [0.18, 3.08, 31.32], [-0.74, 4.63, 29.33], [1.05, 5.79, 39.4], [0.16, 7.56, 37.37], [1.05, 5.79, 35.35], [0.12, 7.57, 33.34], [1.0, 5.85, 31.35], [-4.04, 4.45, 29.1], [3.71, 4.9, 39.4], [-1.61, 2.24, 37.37], [3.71, 4.9, 35.35], [-1.62, 2.26, 33.34], [3.74, 4.92, 31.46], [-2.17, 2.41, 28.52], [-1.61, 6.67, 39.4], [1.94, 4.02, 37.37], [-1.61, 6.68, 35.35], [1.91, 4.02, 33.32], [-1.61, 6.64, 31.2], [2.03, 4.32, 29.51]], "relaxed_positions_A": [[2.22, 2.22, 6.68], [4.42, 4.43, 6.78], [-0.0, 2.22, 8.87], [-2.23, 4.43, 8.87], [2.22, 2.22, 8.85], [-2.22, 6.64, 11.07], [-0.0, 0.01, 11.08], [0.0, 2.22, 13.29], [-2.22, 4.43, 13.29], [-2.22, 6.65, 13.29], [-2.22, 6.65, 15.5], [0.0, 0.0, 15.5], [0.0, 2.22, 17.72], [-2.22, 4.43, 17.72], [-2.22, 6.65, 17.72], [-2.22, 6.65, 19.93], [0.0, 0.0, 19.93], [0.0, 2.22, 22.15], [-2.22, 4.43, 22.15], [-2.22, 6.65, 22.15], [-2.16, 6.74, 24.36], [4.4, 4.43, 24.27], [0.02, 2.83, 26.68], [-2.62, 4.45, 26.38], [2.22, 2.25, 26.59], [-2.22, 2.22, 6.68], [-0.01, 4.43, 6.78], [-0.0, 6.65, 8.87], [2.2, 4.43, 8.87], [-2.22, 2.22, 8.85], [2.21, 6.64, 11.07], [-0.0, 4.44, 11.08], [0.0, 6.65, 13.29], [2.22, 4.43, 13.29], [2.22, 6.65, 13.29], [2.22, 6.65, 15.5], [0.0, 4.43, 15.5], [0.0, 6.65, 17.72], [2.22, 4.43, 17.72], [2.22, 6.65, 17.72], [2.22, 6.65, 19.93], [0.0, 4.43, 19.93], [0.0, 6.65, 22.15], [2.22, 4.43, 22.15], [2.22, 6.65, 22.15], [2.22, 6.56, 24.39], [-0.02, 4.49, 24.37], [0.03, 6.22, 26.73], [2.82, 4.47, 26.68], [-2.18, 2.25, 26.68], [-2.5, 4.0, 39.42], [1.05, 1.34, 37.39], [-2.5, 4.0, 35.37], [1.1, 1.33, 33.36], [-2.52, 3.95, 31.35], [-2.33, 6.47, 28.39], [0.16, 3.11, 39.42], [-0.73, 4.88, 37.39], [0.16, 3.11, 35.37], [-0.72, 4.86, 33.36], [0.18, 3.07, 31.37], [-0.72, 4.62, 29.38], [1.05, 5.77, 39.42], [0.16, 7.54, 37.39], [1.05, 5.77, 35.37], [0.12, 7.54, 33.37], [1.0, 5.83, 31.41], [-4.04, 4.47, 29.12], [3.71, 4.88, 39.42], [-1.61, 2.22, 37.39], [3.71, 4.88, 35.37], [-1.62, 2.24, 33.36], [3.73, 4.9, 31.5], [-2.22, 2.42, 28.51], [-1.61, 6.66, 39.42], [1.93, 4.0, 37.39], [-1.61, 6.66, 35.37], [1.91, 4.0, 33.37], [-1.61, 6.63, 31.27], [2.03, 4.34, 29.54]], "largest_force_eV_per_A": 0.016}, "notes_on_the_results": {"known_limit": "Against measurements of liquid metals on crystals with a gap, this method's works of separation did worse than predicting no change. They are those of ideal, clean faces, and can be many times the measured ones, above all on diamond, SiC and nitrides. ", "warnings": ["The Fermi level has reached r²SCAN's own conduction band, whose carriers hold it back, so the barriers are less sure. The edges are read just behind the relaxed atoms.", "A negative barrier's size isn't reliable, since the edges were corrected after the charge had settled, and the k-mesh misses the band's extremum. It means that there is little or no barrier, and that the other is about the gap.", "The joined cell has rearranged, moving an atom of Al in Al by 1.6 Å, and another search could end elsewhere.", "The crystals have begun to react or mix, and the values include that. These atoms have lost at least half of their shortest bonds to their own crystal, and are bonded to the other: 1 Al of Al (from Al to O)."]}, "run_times": ["structure search with the learned potential PET-MAD and D3 (80 atoms): 119 s on 16 vCPUs (AMD EPYC).", "r²SCAN+rVV10 potentials and edges of a bulk crystal in our DFT code (5 atoms): 4 s on 16 vCPUs (AMD EPYC).", "HSE06 band edges of a bulk crystal in our DFT code (5 atoms): 7 s on 16 vCPUs (AMD EPYC).", "r²SCAN+rVV10 relaxation of a slab in our DFT code, 5 runs (30 to 80 atoms): 28 to 290 s each on 16 vCPUs (AMD EPYC).", "r²SCAN+rVV10 single point of a slab in our DFT code, 5 runs (30 to 80 atoms): 18 to 160 s each on 16 vCPUs (AMD EPYC, Intel Xeon)."]}